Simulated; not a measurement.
{"material": "Cmcm VB(010) on R-3 Y₆WO₁₂(11-20)", "family": "metals on semiconductors and insulators", "design": {"substrate": "Y6WO12", "film": "VB", "fit": 1}, "method": "One abrupt interface between two stoichiometric slabs in vacuum, at 0 K, with the film strained to the substrate. Indices are on the axes of each space group's standard setting. Each crystal was relaxed beforehand in r²SCAN+rVV10 in VASP. The learned potential PET-MAD ranked its faces and endings, and with D3 chose the arrangement, and but for magnetic metals and some other magnets set the film's thinning and inner displacements and each slab's far face, which DFT holds as they are. r²SCAN+rVV10 in our DFT code (PAW, 480 eV, dipole correction) relaxed up to 6 Å on each side of the interface, and the same atoms of each slab alone, for up to three pairs of endings. The values are those of the pair with the highest work of separation less the cost of its two cuts, which is the potential's less what the bare slabs gain in DFT. Band edges are those of the unstrained bulk crystals in HSE06, plus any spin–orbit shift from r²SCAN in VASP, lined up by the atoms' potentials in each slab's middle, and followed to the interface along any field there.", "check_against_measurements": {"summary": "The barriers were compared with published measurements on 249 pairs, whatever face was measured and with a pair's two barriers related by its measured gap, and were 0.45 eV off for electrons and 0.53 for holes (root mean square), with the largest misses on wide gaps. Their differences between two substrates under one metal beat predicting none, though for electrons only narrowly without the gaps of over 5 eV, but those between two metals on one substrate didn't: they were 0.44 eV off against 0.38, though 70% of those measured at 0.2 eV or more had the right sign. The works were compared with those of 62 pairs, mostly from liquid drops on ceramics or glass and then raised by 28% (the median by which the solid metals' calculated surface energies exceed their liquids' measured surface tensions), and were 0.76 J/m² too high on average, most of all on nitrides, SiC and diamond, and their differences were worse than predicting none (1.04 against 0.54 J/m²). The dipole is unchecked. Where two metals' barriers were calculated to differ by 0.65 eV or more, the measured difference was typically a third of that, so a ranking of metals is the calculation's, and may not hold in real contacts. The 25 electron barriers that were calculated at 0.6 eV or less, with 1.5 eV or more for holes, were 0.5 eV too low on average. About a fifth of the library was added after this comparison: most of its magnets, ordered alloys and semimetals, every crystal of over 24 atoms, and those with Pr, Nd or a noble gas. Eleven electron barriers with those metals, seven of them Cr's, were then 0.77 eV off, or 0.43 without Cr on BN, which was 2.2 eV too low. Three more were stopped unfinished.", "properties": {"electron barrier": {"bar": "missed, with an error in a change of substrate of 0.63 eV, against a bar of 0.40 and 1.31 for predicting no change", "least_change_taken_as_resolved": "0.65 eV"}, "hole barrier": {"bar": "missed, with an error in a change of substrate of 0.80 eV, against a bar of 0.40 and 1.71 for predicting no change", "least_change_taken_as_resolved": "0.8 eV"}}, "failed": {"a barrier's change between two metals on one substrate": "an error of 0.44 eV, against a bar of 0.40 and 0.38 for predicting no change", "work of separation": "an error in a change of 1.04 J/m², against a bar of 0.45 and 0.54 for predicting no change"}}, "known_limit": "Against measurements of liquid metals on crystals with a gap, this method's works of separation did worse than predicting no change. They are those of ideal, clean faces, and can be many times the measured ones, above all on diamond, SiC and nitrides.", "warnings": ["Nothing tests how far the two crystals would react in time, or whether this interface could be grown. Other faces, endings or oxygen contents can give very different values."], "caution": "Some of these results are doubtful; see the notes after them.", "substrate": {"formula": "Y6WO12", "space_group": "R-3", "lattice_lengths_A": [9.737, 9.737, 9.293], "face": "(11-20)", "cells_in_the_ending": 1, "outer_planes_before_relaxing": "YO, YO at 0.8 Å, O₂ at 1.1 Å, YO at 1.5 Å", "on_the_relaxed_bare_face": "each element's outermost atom lies at a depth of 0.0 Å for O, 0.0 Å for Y and 2.0 Å for W", "hse06_gap_eV": 4.42, "r2scan_rvv10_gap_without_spin_orbit_coupling_eV": 3.46, "spin_orbit_coupling_included": true, "bare_ionisation_energy_eV": 5.15, "bare_electron_affinity_eV": 0.74}, "film": {"formula": "VB", "space_group": "Cmcm", "lattice_lengths_A": [3.031, 7.999, 2.955], "face": "(010)", "cells_in_the_ending": 1, "outer_planes_before_relaxing": "V, B at 0.7 Å, B at 1.7 Å, V at 2.4 Å", "on_the_relaxed_bare_face": "each element's outermost atom lies at a depth of 0.0 Å for V and 0.6 Å for B", "note": "The lattice lengths are the unstrained crystal's, and the bare levels the strained film's.", "bare_work_function_eV": 4.1}, "fit": "6 cells of VB(010) on 1 of Y₆WO₁₂(11-20), with [10-2] along [1-10-1], in 52.2 Å² and 148 atoms; the film is strained by +2.2% and −4.9% in the plane and +0.3% along its normal", "values": {"electron_barrier_eV": 0.24, "hole_barrier_eV": 4.18, "work_of_separation_J_per_m2": 1.68, "shortest_distance_across_A": 1.8, "interface_dipole_eV": 3.13}, "standard_errors": {"electron_barrier_eV": 0.05, "hole_barrier_eV": 0.05, "interface_dipole_eV": 0.05}, "definitions": {"electron_barrier_eV": "The substrate's conduction edge less the Fermi level.", "hole_barrier_eV": "The Fermi level less the substrate's valence edge.", "work_of_separation_J_per_m2": "The energy to part the interface into two relaxed slabs, with the film still strained.", "shortest_distance_across_A": "The shortest distance between an atom of the substrate and one of the film.", "interface_dipole_eV": "How far joining raises the film's levels against the substrate's, from where a common vacuum level puts them.", "standard_errors": "Rough allowances for tied endings, a field in a slab, charge in r²SCAN's bands or a semimetal's gap on the k-mesh. They aren't statistical, and leave out the method's own error."}, "search": ["the learned potential PET-MAD, with D3's dispersion, relaxed 32 placings of 2 pairs of endings, and has a work of separation of 1.89 J/m² for this one", "Y₆WO₁₂ ends, before relaxing and in one cell of its face, in YO, YO at 0.8 Å, O₂ at 1.1 Å, YO at 1.5 Å", "VB ends, before relaxing and in one cell of its face, in V, B at 0.7 Å, B at 1.7 Å, V at 2.4 Å"], "other_endings": ["in the same DFT with VB ending in B, V at 0.7 Å, V at 2.3 Å, B at 3.0 Å, which ranks 0.78 J/m² behind: electron barrier 2.20 eV, hole barrier 2.22 eV, dipole +2.42 eV and work of separation 1.19 J/m², with a bare work function of 5.36 eV for VB and V–O nearest across (its joined cell's furthest atom, of V, moved 0.95 Å)"], "bonding": "shortest distance across 1.80 Å (V–O, the film's atom first); contacts within 1.17 times their covalent radii and 0.7 Å of both atoms' shortest: V–O 5.7 per nm² at 1.80–1.97 Å, V–Y 5.7 per nm² at 2.77–3.49 Å, B–Y 1.9 per nm² at 2.86 Å", "structure": {"cell_A": [[6.418, 0.0, 0.0], [-1.934, 8.139, 0.0], [0.0, 0.0, 44.8]], "symbols": "Y O O Y O O Y O O W O O Y O O Y O O Y Y O O Y O O Y O O W O O Y O O Y O O Y Y O O Y O O Y O O W O O Y O O Y O O Y Y O O Y O O Y O O W O O Y O O Y O O Y V B B V V B B V V B B V V B B V V B B V V B B V V B B V V B B V V B B V V B B V V B B V V B B V V B B V V B B V V B B V V B B V V B B V V B B V", "substrate_atoms": 76, "positions_from_the_learned_potential_A": [[4.06, 0.94, 7.06], [1.24, 7.07, 7.05], [5.06, 2.82, 7.78], [-0.73, 7.63, 7.94], [2.21, 1.47, 7.8], [4.86, 5.54, 8.07], [2.58, 5.82, 8.35], [3.51, 8.03, 8.24], [0.83, 4.33, 8.71], [-0.94, 4.03, 9.08], [3.51, 3.97, 9.66], [1.13, 0.11, 9.97], [1.96, 2.3, 9.89], [-0.37, 2.58, 10.29], [2.26, 6.58, 10.29], [5.44, 0.36, 10.61], [-0.83, 5.13, 10.78], [3.43, 0.95, 11.12], [0.32, 7.11, 11.44], [3.25, 5.06, 11.68], [2.04, 3.12, 11.96], [4.27, 7.07, 12.39], [0.03, 3.76, 12.54], [1.28, 5.66, 12.74], [5.86, 1.5, 12.9], [3.48, 1.86, 13.15], [4.34, 3.97, 13.21], [1.86, 0.17, 13.47], [-1.93, 8.14, 13.98], [2.63, 7.97, 14.5], [0.14, 4.16, 14.76], [1.01, 6.28, 14.81], [-1.37, 6.64, 15.07], [3.21, 2.48, 15.23], [4.46, 4.38, 15.43], [0.22, 1.07, 15.58], [2.46, 5.01, 16.0], [1.28, 3.07, 16.26], [4.17, 1.0, 16.58], [1.06, 7.2, 16.83], [5.23, 3.0, 17.26], [-0.94, 7.83, 17.41], [2.24, 1.59, 17.61], [4.89, 5.57, 17.77], [2.51, 5.93, 18.02], [3.37, 8.04, 18.08], [0.89, 4.24, 18.34], [-0.97, 4.07, 18.85], [3.59, 3.9, 19.37], [1.11, 0.09, 19.63], [1.97, 2.21, 19.68], [-0.4, 2.57, 19.93], [2.24, 6.55, 20.09], [5.43, 0.31, 20.3], [-0.75, 5.14, 20.45], [3.4, 0.93, 20.97], [0.3, 7.11, 21.06], [3.21, 5.08, 21.43], [2.05, 3.14, 21.75], [4.4, 7.13, 21.97], [0.02, 3.75, 22.2], [1.18, 5.66, 22.52], [5.85, 1.56, 22.73], [3.54, 1.8, 22.94], [4.33, 3.94, 22.98], [1.72, 0.52, 23.66], [4.24, 8.02, 23.71], [2.42, 7.84, 23.72], [0.26, 4.04, 24.61], [0.86, 6.36, 24.53], [-1.4, 6.49, 24.42], [3.39, 2.48, 25.39], [4.42, 4.44, 25.08], [6.05, 0.67, 25.49], [2.61, 5.78, 25.67], [1.22, 2.17, 25.2], [-0.24, 4.36, 37.75], [1.74, 5.04, 37.17], [0.51, 5.72, 36.15], [2.49, 6.4, 35.47], [0.51, 5.72, 33.83], [0.99, 3.68, 33.17], [-0.24, 4.36, 32.15], [1.74, 5.04, 31.5], [-0.24, 4.35, 29.85], [1.75, 5.06, 29.19], [0.53, 5.76, 28.21], [2.52, 6.31, 27.37], [2.22, 3.01, 37.75], [4.2, 3.68, 37.17], [2.97, 4.36, 36.15], [4.95, 5.04, 35.47], [2.97, 4.36, 33.83], [3.45, 2.33, 33.17], [2.22, 3.01, 32.15], [4.2, 3.68, 31.49], [2.21, 2.99, 29.82], [4.19, 3.64, 29.19], [2.97, 4.33, 28.2], [5.0, 5.06, 27.74], [3.72, 5.72, 37.75], [-0.72, 6.4, 37.17], [4.46, 7.08, 36.15], [0.03, 7.75, 35.47], [4.46, 7.08, 33.83], [4.95, 5.04, 33.17], [3.72, 5.72, 32.15], [-0.72, 6.4, 31.5], [3.72, 5.72, 29.86], [-0.71, 6.43, 29.24], [4.47, 7.07, 28.18], [0.01, 7.73, 27.59], [0.73, 0.29, 37.75], [2.71, 0.97, 37.17], [1.48, 1.65, 36.15], [3.45, 2.33, 35.47], [1.47, 1.65, 33.83], [0.02, 7.75, 33.17], [0.73, 0.29, 32.15], [2.7, 0.97, 31.48], [0.73, 0.31, 29.82], [2.71, 1.0, 29.11], [1.47, 1.67, 28.05], [3.45, 2.34, 27.36], [1.26, 7.08, 37.75], [3.23, 7.75, 37.17], [3.94, 0.29, 36.15], [5.92, 0.97, 35.47], [3.94, 0.29, 33.83], [2.49, 6.4, 33.17], [1.25, 7.08, 32.15], [3.24, 7.76, 31.49], [1.27, 7.1, 29.84], [3.23, 7.75, 29.14], [3.93, 0.28, 28.11], [5.91, 0.92, 27.39], [4.68, 1.65, 37.75], [0.24, 2.33, 37.17], [5.43, 3.01, 36.15], [0.99, 3.69, 35.47], [5.43, 3.01, 33.83], [5.91, 0.97, 33.17], [4.68, 1.65, 32.15], [0.24, 2.32, 31.48], [4.68, 1.63, 29.82], [0.23, 2.31, 29.12], [5.4, 2.98, 28.13], [0.91, 3.77, 27.59]], "relaxed_positions_A": [[4.06, 0.94, 7.06], [1.24, 7.07, 7.05], [5.06, 2.82, 7.78], [-0.73, 7.63, 7.94], [2.21, 1.47, 7.8], [4.86, 5.54, 8.07], [2.58, 5.82, 8.35], [3.51, 8.03, 8.24], [0.83, 4.33, 8.71], [-0.94, 4.03, 9.08], [3.51, 3.97, 9.66], [1.13, 0.11, 9.97], [1.96, 2.3, 9.89], [-0.37, 2.58, 10.29], [2.26, 6.58, 10.29], [5.44, 0.36, 10.61], [-0.83, 5.13, 10.78], [3.43, 0.95, 11.12], [0.32, 7.11, 11.44], [3.25, 5.06, 11.68], [2.04, 3.12, 11.96], [4.27, 7.07, 12.39], [0.03, 3.76, 12.54], [1.28, 5.66, 12.74], [5.86, 1.5, 12.9], [3.48, 1.86, 13.15], [4.34, 3.97, 13.21], [1.86, 0.17, 13.47], [-1.93, 8.14, 13.98], [2.63, 7.97, 14.5], [0.14, 4.16, 14.76], [1.01, 6.28, 14.81], [-1.37, 6.64, 15.07], [3.21, 2.48, 15.23], [4.46, 4.38, 15.43], [0.22, 1.07, 15.58], [2.46, 5.01, 16.0], [1.28, 3.07, 16.26], [4.17, 1.0, 16.58], [1.06, 7.2, 16.83], [5.23, 3.0, 17.26], [-0.94, 7.83, 17.41], [2.24, 1.59, 17.61], [4.89, 5.57, 17.77], [2.51, 5.93, 18.02], [3.37, 8.04, 18.08], [0.89, 4.24, 18.34], [-0.97, 4.07, 18.85], [3.59, 3.9, 19.37], [1.11, 0.09, 19.63], [1.97, 2.21, 19.68], [-0.4, 2.57, 19.93], [2.24, 6.55, 20.09], [5.43, 0.31, 20.3], [-0.75, 5.14, 20.45], [3.4, 0.94, 20.93], [0.29, 7.14, 21.12], [3.19, 5.09, 21.46], [2.04, 3.13, 21.73], [4.41, 7.09, 21.95], [0.01, 3.74, 22.22], [1.19, 5.64, 22.5], [5.85, 1.55, 22.69], [3.55, 1.79, 22.95], [4.31, 3.93, 22.98], [1.74, 0.49, 23.59], [4.26, 8.01, 23.71], [2.42, 7.83, 23.66], [0.25, 4.01, 24.6], [0.89, 6.38, 24.5], [-1.38, 6.47, 24.47], [3.4, 2.46, 25.36], [4.45, 4.41, 25.09], [6.03, 0.63, 25.47], [2.61, 5.74, 25.65], [1.21, 2.14, 25.2], [-0.24, 4.37, 37.74], [1.74, 5.05, 37.16], [0.51, 5.73, 36.14], [2.49, 6.41, 35.46], [0.51, 5.73, 33.82], [0.99, 3.69, 33.16], [-0.24, 4.37, 32.14], [1.74, 5.04, 31.49], [-0.25, 4.36, 29.83], [1.74, 5.06, 29.17], [0.52, 5.76, 28.18], [2.51, 6.31, 27.35], [2.22, 3.02, 37.74], [4.2, 3.69, 37.16], [2.97, 4.37, 36.14], [4.95, 5.05, 35.46], [2.97, 4.37, 33.82], [3.45, 2.34, 33.16], [2.22, 3.01, 32.14], [4.2, 3.69, 31.48], [2.2, 3.01, 29.81], [4.18, 3.65, 29.17], [2.96, 4.33, 28.18], [4.95, 5.09, 27.73], [3.72, 5.73, 37.74], [-0.72, 6.41, 37.16], [4.46, 7.09, 36.14], [0.03, 7.76, 35.46], [4.46, 7.08, 33.82], [4.95, 5.05, 33.16], [3.72, 5.73, 32.14], [-0.72, 6.41, 31.48], [3.71, 5.72, 29.84], [-0.71, 6.42, 29.23], [4.46, 7.09, 28.17], [0.01, 7.74, 27.6], [0.73, 0.3, 37.74], [2.71, 0.98, 37.16], [1.47, 1.66, 36.14], [3.45, 2.34, 35.46], [1.47, 1.66, 33.82], [0.02, 7.76, 33.16], [0.73, 0.3, 32.14], [2.71, 0.98, 31.46], [0.74, 0.32, 29.8], [2.71, 1.02, 29.08], [1.47, 1.68, 28.0], [3.45, 2.37, 27.33], [1.25, 7.09, 37.74], [3.23, 7.76, 37.16], [3.94, 0.3, 36.14], [5.92, 0.98, 35.46], [3.94, 0.3, 33.82], [2.48, 6.41, 33.16], [1.25, 7.08, 32.14], [3.23, 7.77, 31.48], [1.27, 7.1, 29.82], [3.23, 7.78, 29.12], [3.93, 0.29, 28.12], [5.91, 0.92, 27.35], [4.68, 1.66, 37.74], [0.24, 2.34, 37.16], [5.43, 3.02, 36.14], [0.99, 3.69, 35.46], [5.43, 3.02, 33.82], [5.91, 0.98, 33.16], [4.68, 1.66, 32.14], [0.24, 2.33, 31.47], [4.68, 1.65, 29.81], [0.23, 2.32, 29.07], [5.4, 3.0, 28.1], [0.94, 3.77, 27.55]], "largest_force_eV_per_A": 0.038}, "notes_on_the_results": {"warnings": ["The slab of Y₆WO₁₂ carries a field, by which its levels are put 0.34 eV lower at the interface than in its middle. The values are less sure for that.", "The joined cell has rearranged, moving an atom of Y in Y₆WO₁₂ by 1.2 Å, and another search could end elsewhere."]}, "run_times": ["structure search with the learned potential PET-MAD and D3 (148 atoms): 274 s on 16 vCPUs (AMD EPYC).", "r²SCAN+rVV10 potentials and edges of a bulk crystal in our DFT code (19 atoms): 6 s on 16 vCPUs (Intel Xeon).", "HSE06 band edges of a bulk crystal in our DFT code (19 atoms): 8 s on 60 vCPUs (AMD EPYC).", "r²SCAN+rVV10 relaxation of a slab in our DFT code, 5 runs (72 to 148 atoms): 54 to 647 s each on 16 vCPUs (AMD EPYC, Intel Xeon).", "r²SCAN+rVV10 single point of a slab in our DFT code, 5 runs (72 to 148 atoms): 46 to 916 s each on 16 vCPUs (AMD EPYC, Intel Xeon)."]}